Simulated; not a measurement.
{"series": "Clusters of 5 atoms on Co(0001)", "what_changes": "the metal", "about": "These values are gathered from the members' own records, and the series may have further members that aren't given here. A pair of members is compared in the methods that have both. The methods disagree on it if two put it in opposite orders, each by more than any stated margin, and it's otherwise too close to tell if one is within that margin. Signs are counted likewise. A percentage is null where the mean size is within the margin. Agreement between methods doesn't show that they're right.", "quantities": [{"quantity": "heaped less flat, for the whole cluster (positive if flat is lower), in eV", "methods_and_checks": ["Slab DFT in our DFT code, on the lowest flat and heaped clusters that a search with learned potentials and DFT found. Each semilocal method relaxed those, and any hybrid's or VASP's values are single points. A positive binding is a gain. One that breaks or much stretches a bond of the slab counts as reacted, and is used only where no other was found, or where most clusters react. A cluster is heaped if an atom sits on top of others, or stands over 1.2 Å above one and clearly further from the slab, so an upright one counts. Any other is called flat, and can be tilted, puckered or even three-dimensional. Either may be a saddle. This method missed our own marks against measurements. In r²SCAN+rVV10, dimers' binding on metals had a median error of 47% (0.09 eV; always guessing the measured median gives 34%), too strong in 6 of 14, with the right sign in 10 of 11 changes over 0.1 eV. Lone atoms' binding, nearly all on metals, had a median error of 26% (0.53 eV; always guessing the measured median gives 15%), too strong in 21 of 26, with the right sign in 48 of 62 changes over 0.1 eV. Whether the flat cluster of six is the lower gave the observed wetting in 50 of 59 pairs, and wrongly said 'wets' in 9 and 'does not wet' in 0, while guessing that metals alone are wetted gets 50. No nitride, silica or passivated face was among these. The search can miss a form's lowest cluster, and the slab, its mesh or a sheet's cell can be too small. A search of twice the effort from another seed, on 25 random pairs whose surface mostly stays intact, ended over 0.1 eV lower for 8 of 129 structures and as much higher for 1 (by at most 1.2 eV, or 11% of that one's binding against free atoms). It found 6 forms that the first hadn't, and missed 3. With a denser mesh (and a metal one layer thicker) or a wider sheet, the binding per atom of 12 clusters of four against free atoms moved by at most 0.09 eV (2%). Heaped less flat moved by at most 0.11 eV (10% of its mean size), but for one case whose new search missed the lowest heap, by 2.0 eV."], "members": [{"member": "Al", "note": "Its own record lists doubts.", "RPBE": 0.69, "r²SCAN+rVV10": 0.76}, {"member": "Co", "RPBE": 0.81, "r²SCAN+rVV10": 0.84}, {"member": "Cu", "RPBE": 0.49, "r²SCAN+rVV10": 0.65}, {"member": "Fe", "RPBE": 0.73, "r²SCAN+rVV10": 0.98}, {"member": "Ir", "note": "A reacted structure lies 0.4 eV lower in RPBE. Its own record lists doubts.", "RPBE": 0.83, "r²SCAN+rVV10": 1.24}, {"member": "Mo", "note": "Its own record lists doubts.", "RPBE": 0.5, "r²SCAN+rVV10": 0.5}, {"member": "Ni", "RPBE": 0.85, "r²SCAN+rVV10": 1.07}, {"member": "Pd", "note": "Its own record lists doubts.", "RPBE": 0.88, "r²SCAN+rVV10": 1.23}, {"member": "Pt", "note": "Its own record lists doubts.", "RPBE": 1.07, "r²SCAN+rVV10": 1.45}, {"member": "Re", "note": "Its own record lists doubts.", "RPBE": 0.01, "r²SCAN+rVV10": -0.16}, {"member": "Ru", "RPBE": 0.61, "r²SCAN+rVV10": 1.07}, {"member": "Zn", "note": "Its own record lists doubts.", "RPBE": 0.25, "r²SCAN+rVV10": 0.38}], "agreement": {"margin": 0.05, "r²SCAN+rVV10 against RPBE": {"on_each_member's_sign": {"agree": 11, "disagree": 0, "too_close_to_tell": 1}, "on_each_pair's_order": {"agree": 54, "disagree": 4, "too_close_to_tell": 8}, "mean_difference": 0.191, "mean_absolute_difference_as_percent_of_the_mean_size": 34.1, "mean_absolute_difference_in_changes_between_members_as_percent_of_their_mean_size": 67.3}}}, {"quantity": "binding per atom, against lone adatoms, in eV", "methods_and_checks": ["Slab DFT in our DFT code, on the lowest flat and heaped clusters that a search with learned potentials and DFT found. Each semilocal method relaxed those, and any hybrid's or VASP's values are single points. A positive binding is a gain. One that breaks or much stretches a bond of the slab counts as reacted, and is used only where no other was found, or where most clusters react. A cluster is heaped if an atom sits on top of others, or stands over 1.2 Å above one and clearly further from the slab, so an upright one counts. Any other is called flat, and can be tilted, puckered or even three-dimensional. Either may be a saddle. This method missed our own marks against measurements. In r²SCAN+rVV10, dimers' binding on metals had a median error of 47% (0.09 eV; always guessing the measured median gives 34%), too strong in 6 of 14, with the right sign in 10 of 11 changes over 0.1 eV. Lone atoms' binding, nearly all on metals, had a median error of 26% (0.53 eV; always guessing the measured median gives 15%), too strong in 21 of 26, with the right sign in 48 of 62 changes over 0.1 eV. Whether the flat cluster of six is the lower gave the observed wetting in 50 of 59 pairs, and wrongly said 'wets' in 9 and 'does not wet' in 0, while guessing that metals alone are wetted gets 50. No nitride, silica or passivated face was among these. The search can miss a form's lowest cluster, and the slab, its mesh or a sheet's cell can be too small. A search of twice the effort from another seed, on 25 random pairs whose surface mostly stays intact, ended over 0.1 eV lower for 8 of 129 structures and as much higher for 1 (by at most 1.2 eV, or 11% of that one's binding against free atoms). It found 6 forms that the first hadn't, and missed 3. With a denser mesh (and a metal one layer thicker) or a wider sheet, the binding per atom of 12 clusters of four against free atoms moved by at most 0.09 eV (2%). Heaped less flat moved by at most 0.11 eV (10% of its mean size), but for one case whose new search missed the lowest heap, by 2.0 eV."], "members": [{"member": "Al", "note": "Its own record lists doubts.", "RPBE": 0.38, "r²SCAN+rVV10": 0.23}, {"member": "Co", "RPBE": 0.37, "r²SCAN+rVV10": 0.31}, {"member": "Cu", "RPBE": 0.26, "r²SCAN+rVV10": 0.33}, {"member": "Fe", "RPBE": 0.28, "r²SCAN+rVV10": 0.27}, {"member": "Ir", "note": "A reacted structure lies 0.4 eV lower in RPBE. Its own record lists doubts.", "RPBE": 0.53, "r²SCAN+rVV10": 0.53}, {"member": "Mo", "note": "Its own record lists doubts.", "RPBE": 0.9, "r²SCAN+rVV10": 1.07}, {"member": "Ni", "RPBE": 0.4, "r²SCAN+rVV10": 0.53}, {"member": "Pd", "note": "Its own record lists doubts.", "RPBE": 0.21, "r²SCAN+rVV10": 0.35}, {"member": "Pt", "note": "Its own record lists doubts.", "RPBE": 0.28, "r²SCAN+rVV10": 0.44}, {"member": "Re", "note": "Its own record lists doubts.", "RPBE": 1.48, "r²SCAN+rVV10": 1.64}, {"member": "Ru", "RPBE": 0.57, "r²SCAN+rVV10": 0.42}, {"member": "Zn", "note": "Its own record lists doubts.", "RPBE": 0.09, "r²SCAN+rVV10": 0.12}], "agreement": {"margin": 0.04, "r²SCAN+rVV10 against RPBE": {"on_each_member's_sign": {"agree": 12, "disagree": 0}, "on_each_pair's_order": {"agree": 46, "disagree": 6, "too_close_to_tell": 14}, "mean_difference": 0.0408, "mean_absolute_difference_as_percent_of_the_mean_size": 21.4, "mean_absolute_difference_in_changes_between_members_as_percent_of_their_mean_size": 35.7}}}, {"quantity": "energy per atom over the bulk metal, in eV", "methods_and_checks": ["Slab DFT in our DFT code, on the lowest flat and heaped clusters that a search with learned potentials and DFT found. Each semilocal method relaxed those, and any hybrid's or VASP's values are single points. A positive binding is a gain. One that breaks or much stretches a bond of the slab counts as reacted, and is used only where no other was found, or where most clusters react. A cluster is heaped if an atom sits on top of others, or stands over 1.2 Å above one and clearly further from the slab, so an upright one counts. Any other is called flat, and can be tilted, puckered or even three-dimensional. Either may be a saddle. This method missed our own marks against measurements. In r²SCAN+rVV10, dimers' binding on metals had a median error of 47% (0.09 eV; always guessing the measured median gives 34%), too strong in 6 of 14, with the right sign in 10 of 11 changes over 0.1 eV. Lone atoms' binding, nearly all on metals, had a median error of 26% (0.53 eV; always guessing the measured median gives 15%), too strong in 21 of 26, with the right sign in 48 of 62 changes over 0.1 eV. Whether the flat cluster of six is the lower gave the observed wetting in 50 of 59 pairs, and wrongly said 'wets' in 9 and 'does not wet' in 0, while guessing that metals alone are wetted gets 50. No nitride, silica or passivated face was among these. The search can miss a form's lowest cluster, and the slab, its mesh or a sheet's cell can be too small. A search of twice the effort from another seed, on 25 random pairs whose surface mostly stays intact, ended over 0.1 eV lower for 8 of 129 structures and as much higher for 1 (by at most 1.2 eV, or 11% of that one's binding against free atoms). It found 6 forms that the first hadn't, and missed 3. With a denser mesh (and a metal one layer thicker) or a wider sheet, the binding per atom of 12 clusters of four against free atoms moved by at most 0.09 eV (2%). Heaped less flat moved by at most 0.11 eV (10% of its mean size), but for one case whose new search missed the lowest heap, by 2.0 eV."], "members": [{"member": "Al", "note": "Its own record lists doubts.", "RPBE": -0.35, "r²SCAN+rVV10": -0.41}, {"member": "Co", "RPBE": 0.62, "r²SCAN+rVV10": 0.62}, {"member": "Cu", "RPBE": 0.26, "r²SCAN+rVV10": 0.43}, {"member": "Fe", "RPBE": 0.56, "r²SCAN+rVV10": 0.53}, {"member": "Ir", "note": "A reacted structure lies 0.4 eV lower in RPBE. Its own record lists doubts.", "RPBE": 1.03, "r²SCAN+rVV10": 1.2}, {"member": "Mo", "note": "Its own record lists doubts.", "RPBE": 1.34, "r²SCAN+rVV10": 1.53}, {"member": "Ni", "RPBE": 0.46, "r²SCAN+rVV10": 0.53}, {"member": "Pd", "note": "Its own record lists doubts.", "RPBE": 0.04, "r²SCAN+rVV10": 0.2}, {"member": "Pt", "note": "Its own record lists doubts.", "RPBE": 0.16, "r²SCAN+rVV10": 0.3}, {"member": "Re", "note": "Its own record lists doubts.", "RPBE": 1.73, "r²SCAN+rVV10": 2.0}, {"member": "Ru", "RPBE": 1.22, "r²SCAN+rVV10": 1.32}, {"member": "Zn", "note": "Its own record lists doubts.", "RPBE": -0.27, "r²SCAN+rVV10": -0.2}], "agreement": {"margin": 0.04, "r²SCAN+rVV10 against RPBE": {"on_each_member's_sign": {"agree": 11, "disagree": 0, "too_close_to_tell": 1}, "on_each_pair's_order": {"agree": 65, "disagree": 0, "too_close_to_tell": 1}, "mean_difference": 0.104, "mean_absolute_difference_as_percent_of_the_mean_size": 17.8, "mean_absolute_difference_in_changes_between_members_as_percent_of_their_mean_size": 14.9}}}]}